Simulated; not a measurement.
{"material": "P-31m Ta₂N(10-10) on Cmc2₁ Ca₃Ti₂O₇(110)", "family": "metals on semiconductors and insulators", "design": {"substrate": "Ca3Ti2O7", "film": "Ta2N", "fit": 1}, "method": "One abrupt interface between two stoichiometric slabs in vacuum, at 0 K, with the film strained to the substrate. Indices are on the axes of each space group's standard setting. Each crystal was relaxed beforehand in r²SCAN+rVV10 in VASP. The learned potential PET-MAD ranked its faces and endings, and with D3 chose the arrangement, and but for magnetic metals and some other magnets set the film's thinning and inner displacements and each slab's far face, which DFT holds as they are. r²SCAN+rVV10 in our DFT code (PAW, 480 eV, dipole correction) relaxed up to 6 Å on each side of the interface, and the same atoms of each slab alone, for up to three pairs of endings. The values are those of the pair with the highest work of separation less the cost of its two cuts, which is the potential's less what the bare slabs gain in DFT. Band edges are those of the unstrained bulk crystals in HSE06, plus any spin–orbit shift from r²SCAN in VASP, lined up by the atoms' potentials in each slab's middle, and followed to the interface along any field there.", "check_against_measurements": {"summary": "The barriers were compared with published measurements on 249 pairs, whatever face was measured and with a pair's two barriers related by its measured gap, and were 0.45 eV off for electrons and 0.53 for holes (root mean square), with the largest misses on wide gaps. Their differences between two substrates under one metal beat predicting none, though for electrons only narrowly without the gaps of over 5 eV, but those between two metals on one substrate didn't: they were 0.44 eV off against 0.38, though 70% of those measured at 0.2 eV or more had the right sign. The works were compared with those of 62 pairs, mostly from liquid drops on ceramics or glass and then raised by 28% (the median by which the solid metals' calculated surface energies exceed their liquids' measured surface tensions), and were 0.76 J/m² too high on average, most of all on nitrides, SiC and diamond, and their differences were worse than predicting none (1.04 against 0.54 J/m²). The dipole is unchecked. Where two metals' barriers were calculated to differ by 0.65 eV or more, the measured difference was typically a third of that, so a ranking of metals is the calculation's, and may not hold in real contacts. The 25 electron barriers that were calculated at 0.6 eV or less, with 1.5 eV or more for holes, were 0.5 eV too low on average. About a fifth of the library was added after this comparison: most of its magnets, ordered alloys and semimetals, every crystal of over 24 atoms, and those with Pr, Nd or a noble gas. Eleven electron barriers with those metals, seven of them Cr's, were then 0.77 eV off, or 0.43 without Cr on BN, which was 2.2 eV too low. Three more were stopped unfinished.", "properties": {"electron barrier": {"bar": "missed, with an error in a change of substrate of 0.63 eV, against a bar of 0.40 and 1.31 for predicting no change", "least_change_taken_as_resolved": "0.65 eV"}, "hole barrier": {"bar": "missed, with an error in a change of substrate of 0.80 eV, against a bar of 0.40 and 1.71 for predicting no change", "least_change_taken_as_resolved": "0.8 eV"}}, "failed": {"a barrier's change between two metals on one substrate": "an error of 0.44 eV, against a bar of 0.40 and 0.38 for predicting no change", "work of separation": "an error in a change of 1.04 J/m², against a bar of 0.45 and 0.54 for predicting no change"}}, "known_limit": "Against measurements of liquid metals on crystals with a gap, this method's works of separation did worse than predicting no change. They are those of ideal, clean faces, and can be many times the measured ones, above all on diamond, SiC and nitrides. Our DFT code often warns that a k-mesh, which is shifted off Γ, lacks the crystal's symmetry. For 107 bulk crystals with that warning, the HSE06 gaps were within 0.1 eV of VASP's. Its effect on the slabs is untested.", "warnings": ["Nothing tests how far the two crystals would react in time, or whether this interface could be grown. Other faces, endings or oxygen contents can give very different values."], "caution": "Some of these results are doubtful; see the notes after them.", "substrate": {"formula": "Ca3Ti2O7", "space_group": "Cmc2_1", "lattice_lengths_A": [19.41, 5.4, 5.436], "face": "(110)", "cells_in_the_ending": 1, "outer_planes_before_relaxing": "O, CaO at 0.9 Å, TiO₂ at 1.2 Å, Ca at 1.7 Å (the cut goes through a plane of CaO₂, and leaves it partly filled, with O)", "on_the_relaxed_bare_face": "each element's outermost atom lies at a depth of 0.0 Å for O, 0.5 Å for Ca and 0.9 Å for Ti", "hse06_gap_eV": 4.03, "r2scan_rvv10_gap_without_spin_orbit_coupling_eV": 2.87, "spin_orbit_coupling_included": false, "bare_ionisation_energy_eV": 6.85, "bare_electron_affinity_eV": 2.82}, "film": {"formula": "Ta2N", "space_group": "P-31m", "lattice_lengths_A": [5.279, 5.279, 4.923], "face": "(10-10)", "cells_in_the_ending": 1, "outer_planes_before_relaxing": "Ta₂N, Ta₂N at 1.5 Å", "on_the_relaxed_bare_face": "each element's outermost atom lies at a depth of 0.0 Å for N and 0.1 Å for Ta", "note": "The lattice lengths are the unstrained crystal's, and the bare levels the strained film's.", "bare_work_function_eV": 4.24}, "fit": "2 cells of Ta₂N(10-10) on 1 of Ca₃Ti₂O₇(110), with [1-210] along [001], in 54.8 Å² and 150 atoms; the film is strained by +3.0% and +2.3% in the plane and −2.3% along its normal", "values": {"electron_barrier_eV": 0.26, "hole_barrier_eV": 3.78, "work_of_separation_J_per_m2": 2.35, "shortest_distance_across_A": 1.92, "interface_dipole_eV": 1.17}, "standard_errors": {"electron_barrier_eV": 0.2, "hole_barrier_eV": 0.2, "interface_dipole_eV": 0.2}, "definitions": {"electron_barrier_eV": "The substrate's conduction edge less the Fermi level.", "hole_barrier_eV": "The Fermi level less the substrate's valence edge.", "work_of_separation_J_per_m2": "The energy to part the interface into two relaxed slabs, with the film still strained.", "shortest_distance_across_A": "The shortest distance between an atom of the substrate and one of the film.", "interface_dipole_eV": "How far joining raises the film's levels against the substrate's, from where a common vacuum level puts them.", "standard_errors": "Rough allowances for tied endings, a field in a slab, charge in r²SCAN's bands or a semimetal's gap on the k-mesh. They aren't statistical, and leave out the method's own error."}, "search": ["the learned potential PET-MAD, with D3's dispersion, relaxed 32 placings, and has a work of separation of 2.64 J/m² for this one", "Ca₃Ti₂O₇ ends, before relaxing and in one cell of its face, in O, CaO at 0.9 Å, TiO₂ at 1.2 Å, Ca at 1.7 Å (the cut goes through a plane of CaO₂, and leaves it partly filled, with O)", "Ta₂N ends, before relaxing and in one cell of its face, in Ta₂N, Ta₂N at 1.5 Å"], "other_endings": [], "bonding": "shortest distance across 1.92 Å (Ta–O, the film's atom first); contacts within 1.17 times their covalent radii and 0.7 Å of both atoms' shortest: Ta–O 7.3 per nm² at 1.92–2.03 Å, N–Ca 3.7 per nm² at 2.54–2.60 Å", "structure": {"cell_A": [[5.436, 0.0, 0.0], [0.0, 10.074, 0.0], [0.0, 0.0, 48.0]], "symbols": "O Ca O Ti O O Ca Ti O Ca O O O O Ca O Ti Ca O O Ti O O Ca Ca O O Ti O O Ca Ti O Ca O O O O Ca O Ti Ca O O Ti O O Ca Ca O O Ti O O Ca Ti O Ca O O O O Ca O Ti Ca O O Ti O O Ca Ca O O Ti O O Ca Ti O Ca O O O O Ca O Ti Ca O O Ti O Ca O Ta Ta N Ta Ta N Ta Ta N Ta Ta N Ta Ta N Ta Ta N Ta Ta N Ta Ta N Ta Ta N Ta Ta N Ta Ta N Ta Ta N Ta Ta N Ta Ta N Ta Ta N Ta Ta N Ta Ta N Ta Ta N", "substrate_atoms": 96, "positions_from_the_learned_potential_A": [[0.67, 6.78, 6.97], [4.97, 8.64, 7.48], [2.7, 8.67, 7.44], [2.2, 6.96, 7.88], [0.71, 3.11, 8.02], [2.76, 5.07, 7.88], [5.05, 5.19, 8.24], [2.2, 3.51, 8.89], [4.13, 7.17, 9.09], [5.0, 1.82, 9.5], [1.42, 7.28, 9.52], [5.38, 9.63, 9.46], [2.66, 1.77, 9.55], [4.1, 4.01, 9.98], [2.33, 9.5, 9.73], [1.4, 4.24, 10.36], [5.17, 7.89, 10.47], [2.71, 6.07, 11.02], [5.12, 6.19, 11.4], [3.68, 8.54, 11.46], [5.16, 4.23, 11.49], [5.38, 2.29, 11.7], [0.96, 8.61, 11.9], [2.32, 2.56, 11.89], [5.03, 0.26, 12.65], [3.67, 4.31, 12.66], [2.61, 0.53, 12.88], [2.49, 8.68, 13.07], [0.95, 4.42, 13.07], [2.43, 6.72, 13.22], [5.43, 6.82, 13.61], [2.49, 4.96, 14.1], [4.09, 8.7, 14.25], [5.03, 3.32, 14.6], [1.37, 8.81, 14.65], [5.33, 1.07, 14.83], [2.61, 3.21, 14.94], [4.09, 5.55, 15.12], [2.31, 0.96, 15.17], [1.37, 5.66, 15.53], [5.21, 9.4, 15.67], [2.71, 7.53, 16.16], [5.15, 7.64, 16.55], [3.67, 9.93, 16.7], [5.21, 5.68, 16.71], [5.33, 3.76, 16.89], [0.95, 10.05, 17.11], [2.31, 4.02, 17.12], [5.03, 1.71, 17.85], [3.67, 5.76, 17.86], [2.61, 1.98, 18.08], [2.49, 0.05, 18.27], [0.95, 5.87, 18.27], [2.43, 8.16, 18.42], [5.43, 8.27, 18.81], [2.49, 6.4, 19.3], [4.09, 0.07, 19.45], [5.03, 4.77, 19.81], [1.37, 0.18, 19.85], [5.33, 2.52, 20.04], [2.61, 4.66, 20.14], [4.09, 7.0, 20.32], [2.31, 2.41, 20.37], [1.37, 7.11, 20.73], [5.21, 0.77, 20.87], [2.71, 8.98, 21.37], [5.15, 9.09, 21.76], [3.67, 1.31, 21.9], [5.21, 7.13, 21.91], [5.33, 5.2, 22.09], [0.94, 1.44, 22.38], [2.31, 5.48, 22.28], [4.99, 3.17, 22.98], [3.65, 7.21, 23.02], [2.66, 3.41, 23.29], [2.46, 1.47, 23.45], [0.97, 7.34, 23.47], [2.43, 9.64, 23.62], [0.03, 9.67, 23.94], [2.55, 7.87, 24.49], [4.09, 1.49, 24.73], [5.06, 6.18, 24.93], [1.39, 1.69, 25.17], [5.39, 3.92, 25.27], [2.65, 6.06, 25.26], [4.25, 8.35, 25.33], [2.35, 3.84, 25.47], [1.39, 8.58, 25.94], [5.11, 2.23, 26.0], [2.43, 0.49, 26.9], [5.38, 0.62, 27.19], [3.59, 2.83, 27.21], [5.23, 8.55, 27.02], [0.01, 6.61, 27.25], [2.37, 6.64, 27.4], [3.41, 8.62, 27.57], [3.47, 3.8, 40.89], [5.41, 5.84, 40.9], [1.72, 4.82, 41.03], [2.65, 6.14, 39.59], [0.79, 3.5, 39.58], [4.44, 2.3, 39.68], [5.32, 6.08, 38.09], [3.54, 3.56, 38.09], [1.72, 4.82, 38.09], [0.82, 3.57, 36.58], [2.62, 6.07, 36.58], [4.44, 4.82, 36.58], [5.36, 6.11, 35.11], [3.51, 3.53, 35.11], [1.72, 2.3, 35.11], [2.61, 6.06, 33.62], [0.82, 3.53, 33.58], [4.44, 4.79, 33.62], [3.56, 3.58, 32.07], [5.36, 6.07, 32.17], [1.71, 4.79, 32.07], [2.63, 6.13, 30.61], [0.82, 3.54, 30.51], [4.45, 2.35, 30.44], [5.31, 5.96, 29.18], [3.43, 3.7, 29.03], [1.72, 4.88, 29.04], [3.47, 8.84, 40.89], [5.41, 0.8, 40.9], [1.72, 9.85, 41.03], [2.65, 1.1, 39.59], [0.79, 8.53, 39.58], [4.44, 7.34, 39.68], [5.32, 1.04, 38.09], [3.54, 8.6, 38.09], [1.72, 9.86, 38.09], [0.82, 8.6, 36.58], [2.62, 1.03, 36.58], [4.44, 9.86, 36.58], [5.36, 1.07, 35.11], [3.51, 8.57, 35.11], [1.72, 7.34, 35.11], [2.62, 1.05, 33.61], [0.81, 8.61, 33.65], [4.44, 9.89, 33.64], [3.52, 8.54, 32.27], [5.33, 1.08, 32.14], [1.71, 9.87, 32.13], [2.63, 1.18, 30.65], [0.85, 8.53, 30.65], [4.47, 7.3, 30.68], [5.43, 0.86, 29.21], [3.58, 8.82, 29.48], [1.76, 9.9, 29.28]], "relaxed_positions_A": [[0.67, 6.78, 6.97], [4.97, 8.64, 7.48], [2.7, 8.67, 7.44], [2.2, 6.96, 7.88], [0.71, 3.11, 8.02], [2.76, 5.07, 7.88], [5.05, 5.19, 8.24], [2.2, 3.51, 8.89], [4.13, 7.17, 9.09], [5.0, 1.82, 9.5], [1.42, 7.28, 9.52], [5.38, 9.63, 9.46], [2.66, 1.77, 9.55], [4.1, 4.01, 9.98], [2.33, 9.5, 9.73], [1.4, 4.24, 10.36], [5.17, 7.89, 10.47], [2.71, 6.07, 11.02], [5.12, 6.19, 11.4], [3.68, 8.54, 11.46], [5.16, 4.23, 11.49], [5.38, 2.29, 11.7], [0.96, 8.61, 11.9], [2.32, 2.56, 11.89], [5.03, 0.26, 12.65], [3.67, 4.31, 12.66], [2.61, 0.53, 12.88], [2.49, 8.68, 13.07], [0.95, 4.42, 13.07], [2.43, 6.72, 13.22], [5.43, 6.82, 13.61], [2.49, 4.96, 14.1], [4.09, 8.7, 14.25], [5.03, 3.32, 14.6], [1.37, 8.81, 14.65], [5.33, 1.07, 14.83], [2.61, 3.21, 14.94], [4.09, 5.55, 15.12], [2.31, 0.96, 15.17], [1.37, 5.66, 15.53], [5.21, 9.4, 15.67], [2.71, 7.53, 16.16], [5.15, 7.64, 16.55], [3.67, 9.93, 16.7], [5.21, 5.68, 16.71], [5.33, 3.76, 16.89], [0.95, 10.05, 17.11], [2.31, 4.02, 17.12], [5.03, 1.71, 17.85], [3.67, 5.76, 17.86], [2.61, 1.98, 18.08], [2.49, 0.05, 18.27], [0.95, 5.87, 18.27], [2.43, 8.16, 18.42], [5.43, 8.27, 18.81], [2.49, 6.4, 19.3], [4.09, 0.07, 19.45], [5.03, 4.77, 19.81], [1.37, 0.18, 19.85], [5.33, 2.52, 20.04], [2.61, 4.66, 20.14], [4.09, 7.0, 20.32], [2.31, 2.41, 20.37], [1.37, 7.11, 20.73], [5.21, 0.77, 20.87], [2.71, 8.98, 21.37], [5.15, 9.09, 21.76], [3.67, 1.31, 21.9], [5.21, 7.13, 21.91], [5.33, 5.2, 22.09], [0.93, 1.42, 22.36], [2.31, 5.49, 22.29], [5.01, 3.16, 22.98], [3.64, 7.21, 23.01], [2.65, 3.42, 23.27], [2.47, 1.48, 23.45], [0.96, 7.34, 23.47], [2.44, 9.63, 23.64], [0.02, 9.68, 23.95], [2.55, 7.88, 24.49], [4.05, 1.52, 24.77], [5.06, 6.17, 24.93], [1.33, 1.68, 25.16], [5.37, 3.93, 25.27], [2.64, 6.04, 25.25], [4.25, 8.33, 25.34], [2.34, 3.83, 25.44], [1.4, 8.56, 25.97], [5.12, 2.26, 26.02], [2.44, 0.51, 26.86], [5.36, 0.62, 27.22], [3.53, 2.89, 27.22], [5.23, 8.5, 27.04], [-0.02, 6.55, 27.25], [2.4, 6.66, 27.38], [3.41, 8.7, 27.56], [3.48, 3.84, 40.92], [5.42, 5.88, 40.92], [1.73, 4.86, 41.06], [2.66, 6.18, 39.61], [0.8, 3.54, 39.6], [4.45, 2.35, 39.71], [5.34, 6.13, 38.12], [3.56, 3.6, 38.12], [1.73, 4.87, 38.12], [0.83, 3.61, 36.61], [2.63, 6.12, 36.61], [4.45, 4.87, 36.61], [5.37, 6.16, 35.13], [3.52, 3.58, 35.14], [1.73, 2.35, 35.13], [2.62, 6.11, 33.64], [0.83, 3.57, 33.6], [4.46, 4.84, 33.65], [3.56, 3.63, 32.08], [5.36, 6.11, 32.17], [1.72, 4.84, 32.1], [2.62, 6.19, 30.6], [0.81, 3.59, 30.51], [4.45, 2.38, 30.5], [5.3, 6.06, 29.21], [3.43, 3.66, 29.04], [1.75, 4.91, 29.1], [3.48, 8.88, 40.92], [5.42, 0.85, 40.92], [1.73, 9.9, 41.06], [2.66, 1.15, 39.61], [0.8, 8.58, 39.6], [4.45, 7.38, 39.71], [5.34, 1.09, 38.12], [3.56, 8.64, 38.12], [1.73, 9.9, 38.12], [0.83, 8.65, 36.61], [2.63, 1.08, 36.61], [4.45, 9.9, 36.61], [5.37, 1.12, 35.13], [3.52, 8.61, 35.14], [1.73, 7.38, 35.13], [2.63, 1.1, 33.64], [0.83, 8.66, 33.66], [4.45, 9.93, 33.66], [3.54, 8.6, 32.26], [5.33, 1.12, 32.13], [1.72, 9.91, 32.14], [2.62, 1.21, 30.64], [0.86, 8.59, 30.62], [4.47, 7.35, 30.71], [5.43, 0.93, 29.21], [3.58, 8.82, 29.47], [1.74, 9.95, 29.28]], "largest_force_eV_per_A": 0.073}, "notes_on_the_results": {"warnings": ["Ca₃Ti₂O₇'s bare levels, and so the dipole, are those of its partly filled plane, and may be far from a real surface's. So may the line-up, where the crystals hardly bond.", "The Fermi level has reached r²SCAN's own conduction band, whose carriers hold it back, so the barriers are less sure. The edges are read just behind the relaxed atoms."]}, "run_times": ["structure search with the learned potential PET-MAD and D3 (150 atoms): 306 s on 16 vCPUs (AMD EPYC).", "r²SCAN+rVV10 potentials and edges of a bulk crystal in our DFT code (24 atoms): 9 s on 16 vCPUs (AMD EPYC).", "HSE06 band edges of a bulk crystal in our DFT code (24 atoms): 19 s on 60 vCPUs (AMD EPYC).", "r²SCAN+rVV10 relaxation of a slab in our DFT code, 3 runs (54 to 150 atoms): 119 to 854 s each on 16 vCPUs (Intel Xeon).", "r²SCAN+rVV10 single point of a slab in our DFT code, 3 runs (54 to 150 atoms): 113 to 761 s each on 16 vCPUs (Intel Xeon)."]}